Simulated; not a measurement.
{"reaction": "Ga(C2H5)3 + OH → Ga(C2H4)(C2H5)2 + H2O", "what": "Abstraction in the gas: OH takes H from C.", "about": "One reaction of two uncharged molecules in the gas. The first is a precursor for atomic layer or chemical vapour deposition, a fragment of one or the product of its earlier exchanges, and the other a co-reactant, etchant, by-product or radical that it may meet. Such reactions run where doses overlap, and are only analogues of those on a surface. The reaction was listed by rule, so the same pair may react faster in another way, and its molecules may never have been made. Each is taken as a monomer, though some, such as BH3 and many of Al's, dimerise. Formulas show which atoms are joined, and no multiple bonds.", "method": {"program": "PySCF 2.15.1, in Gaussian basis sets with density fitting. Elements beyond Kr have scalar-relativistic core potentials, and lighter ones no relativity.", "search": "The learned potential OrbMol-v2 searched each molecule's shapes, conformers and spins. It sought the path from random guesses with the bonds half made, and by drawing the free molecules together, and followed each saddle down on both sides. Isomers of one complex are taken to interconvert freely.", "structures": "The lowest few forms of each molecule and the lowest path's saddles were relaxed in ωB97X-D3(BJ), in def2-TZVP with def2-SVP on C and H. So were that path's intermediates, and the reactants' complex and the deepest one where the potential binds them by over 34 kJ/mol, in one whole spin. That functional also gave the harmonic vibrations (by finite differences), the dipoles, the Mayer bond orders and the Hirshfeld charges, whose free atoms are spherical, spin-restricted Hartree–Fock ones.", "energies": "Single points on those structures in def2-TZVPD, with no counterpoise correction. ωB97M-V is the main method, and each molecule has the spin that is lowest in it. Open shells are unrestricted, and so is a singlet saddle, pair's complex or molecule with a partly filled d shell, where ωB97X-D3(BJ) finds that lower. Those states were tested for stability only in that functional, from which the others start. The d⁰ molecules of Cr, Ru and Os were tested too, unless a doubt says otherwise, but are taken as open shells only where all four functionals prefer that by 8 kJ/mol or more, since exact exchange favours it. Other singlet molecules are restricted and untested. r²SCAN has no exact exchange, and usually puts barriers too low. Spin–orbit coupling is left out, but for the levels of free O, OH and halogen atoms, which are from separate first-order PBE0 runs in our DFT code.", "thermal_terms": "Ideal gases at 1 bar, of rigid rotors with unscaled harmonic vibrations, each in one conformer. The entropy of modes under about 100 cm⁻¹ is damped by Grimme's formula. All the methods share these terms.", "rates": "Transition-state theory from the free reactants over each saddle, with Eckart's tunnelling. That is in series with their meeting, as hard spheres 5 Å across, and with the products' parting, by detailed balance with such a meeting (or for a single product, with its falling apart at kT/h). They're forward rates, in the limit of high pressure, with any complex in a steady state. An error of 10 kJ/mol changes one eightfold at 300 °C. The shared entropies' error can be tenfold too, and isn't in the spread."}, "known_errors": ["Against measurements on small molecules, ωB97M-V missed three of our five marks. Its reaction enthalpies are off by 7 kJ/mol on average (8%) in 27 cases with no transition metal, which passed, and by 20 (24%) in 14 with one, which missed. Its 16 rates of abstraction are off threefold on average, which passed. Its 12 other rates are off twentyfold, and their changes between like cases by 106%, which missed. The worst are its only two of transition metals: Ti(NMe2)4 with NH3 is ten million times too slow, for no known reason, and Fe(CO)4 with H2, which changes spin, 20,000 times too fast. Its 20 activation energies are off by 7 kJ/mol (42%), which missed. In that order CCSD(T), which lacks that Ti case, is off by 6%, 16%, elevenfold, eightfold and 21%. Four more cases have no calculated rate. Nearly all the rates are of silanes and germanes, and none is of Mo, W, Ru, Rh or Ir, nor of an exchange between centres, a silylation, an addition to an oxo or a transfer of O.", "In 47 random cases with a rate, most of them small, a separate search from other random starts gave one over ten times higher in 1 (2%), by 300,000 times, and over ten times lower in 2.", "DFT refines only the potential's lowest saddle for a stage, unless that fails. "], "molecules": {"Ga(C2H5)3": {"spin": "singlet", "reacting_bonds": ["C–H 1.10 Å, order 0.97"], "charges_e": ["Ga +0.50", "C -0.13"], "dipole_D": 0.0, "symmetry_number": 3}, "OH": {"spin": "doublet", "dipole_D": 1.75, "symmetry_number": 1}, "Ga(C2H4)(C2H5)2": {"spin": "doublet", "charges_e": ["Ga +0.42"], "dipole_D": 0.23, "symmetry_number": 1}, "H2O": {"spin": "singlet", "reacting_bonds": ["O–H 0.96 Å, order 1.00"], "dipole_D": 2.05, "symmetry_number": 2}}, "reaction_enthalpy_at_298_K_kJ_mol": {"ωB97M-V": -117.5, "PW6B95-D3(BJ)": -124.4, "PBE0-D3(BJ)": -118.8, "r²SCAN-D4": -124.3, "range": "6.9 kJ/mol, 6% of their mean size", "signs": "agree"}, "of_which_zero_point_kJ_mol": 1.9, "reaction_entropy_at_298_K_J_mol_K": 3.0, "ωB97M-V_reaction_free_energy_at_1_bar_kJ_mol": {"100 °C": -119.1, "200 °C": -120.2, "300 °C": -121.5, "400 °C": -122.8}, "paths": [{"whole_spin": "doublet", "tries": 224, "path": "The lowest found. A lower one may exist.", "stages": [{"saddle_between": "the reactants' complex and the products' complex, by descents on the potential, whose saddle is like this one", "imaginary_mode_cm-1": "1255i", "enthalpy_over_the_free_reactants_at_298_K_kJ_mol": {"ωB97M-V": -117.4, "PW6B95-D3(BJ)": -125.3, "PBE0-D3(BJ)": -129.0, "r²SCAN-D4": -147.3, "range": "29.9 kJ/mol, 23% of their mean size", "signs": "agree"}, "of_which_zero_point_kJ_mol": -0.7, "entropy_at_298_K_J_mol_K": -153.0, "parting": ["C–H 1.36 Å, order 0.56"], "forming": ["O–H 1.28 Å, order 0.39"], "other_bonds_between_the_two": ["Ga–O 1.98 Å, order 0.64"], "charge_on_the_first_reactants_atoms_e": 0.14, "spin_on_them": 0.91, "structure_Å": "Ga 0.00 0.00 0.00; C 0.42 -1.82 0.63; H -0.10 -2.00 1.59; H -0.02 -2.54 -0.09; C 1.92 -2.07 0.77; H 2.38 -1.38 1.50; H 2.15 -3.09 1.11; H 2.44 -1.92 -0.19; C -1.71 0.85 -0.50; H -2.36 0.87 0.39; H -2.23 0.20 -1.23; C -1.56 2.27 -1.06; H -2.53 2.74 -1.30; H -0.97 2.28 -2.00; H -1.04 2.93 -0.36; C 1.02 1.40 1.42; H 1.27 0.69 2.21; H 0.18 2.07 1.65; C 2.09 1.91 0.59; H 3.11 1.57 0.82; H 1.87 1.26 -0.58; H 2.02 2.96 0.27; O 1.33 0.42 -1.40; H 0.97 0.91 -2.15"}], "lowest_complexes_found": [{"what": "the reactants' complex", "enthalpy_over_the_free_reactants_at_298_K_kJ_mol": {"ωB97M-V": -190.5, "PW6B95-D3(BJ)": -194.7, "PBE0-D3(BJ)": -190.6, "r²SCAN-D4": -210.5, "range": "20.0 kJ/mol, 10% of their mean size", "signs": "agree"}, "entropy_at_298_K_J_mol_K": -123.3, "parting": ["C–H 1.10 Å, order 0.97"], "forming": ["O–H 2.95 Å, order 0.00"], "other_bonds_between_the_two": ["Ga–O 1.82 Å, order 1.07"], "charge_on_the_first_reactants_atoms_e": 0.29, "spin_on_them": 0.97}]}], "rates": {"°C": [100, 200, 300, 400], "log10_rate_constant_cm3_per_molecule_and_s": {"ωB97M-V": [-9.2, -9.2, -9.2, -9.1], "PW6B95-D3(BJ)": [-9.2, -9.2, -9.2, -9.1], "PBE0-D3(BJ)": [-9.2, -9.2, -9.2, -9.1], "r²SCAN-D4": [-9.2, -9.2, -9.2, -9.1], "range": [0.0, 0.0, 0.0, 0.0]}, "ωB97M-V_log10_chance_per_collision": [0.0, 0.0, 0.0, 0.0], "ωB97M-V_limited_at_300_°C_by": "the reactants' meeting, so this is only a ceiling, and the need to line up can make the real rate far lower", "ωB97M-V_tunnelling_factor_at_the_highest_saddle": [1.0, 1.0, 1.0, 1.0]}, "doubts": ["Some of these results are doubtful; see the notes after them."], "notes_on_the_results": {"doubts": ["Its highest saddle lies below the free reactants in electronic energy, where transition-state theory overstates the rate. No barrier was sought on the way into the complex before it."]}, "run_times": ["search over shapes, conformers and spins, with the learned potential OrbMol-v2, 4 runs (2 to 22 atoms): 9 to 103 s each on 4 vCPUs (AMD EPYC, Intel Xeon).", "ωB97X-D3(BJ) relaxations and vibrations, and single points in four functionals, in PySCF, 2 runs (21 to 22 atoms): 920 to 1,628 s each on 8 vCPUs (AMD EPYC).", "ωB97X-D3(BJ) relaxations and vibrations, and single points in four functionals, in PySCF, 2 runs (2 to 3 atoms): 7 to 18 s each on 4 vCPUs (AMD EPYC).", "search for a reaction's path, with the learned potential OrbMol-v2, 2 runs (24 atoms): 757 to 813 s each on 16 vCPUs (AMD EPYC).", "ωB97X-D3(BJ) saddle search and vibrations, and single points in four functionals, in PySCF (24 atoms): 4,536 s on 8 vCPUs (AMD EPYC).", "ωB97X-D3(BJ) relaxation of a complex, its vibrations, and single points in four functionals, in PySCF (24 atoms): 4,791 s on 8 vCPUs (AMD EPYC)."]}